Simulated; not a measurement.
{"formula": "Cs2NaAlH6", "space_group": "R-3m", "property": "effective masses", "method": {"name": "r²SCAN without spin–orbit coupling or phonons, as the bare bands' conductivity masses, averaged over each edge's carriers at 300 K", "program": "The DFT code and BoltzTraP2 26.3.1", "known_error": "In our tests against HSE06 with spin–orbit coupling, r²SCAN's mean masses were 8% off for the electrons of 12 semiconductors and 13% off for the holes of nine, which were mostly too light."}, "notes": ["A carrier's mass is the harmonic mean over directions.", "The distance to the next band is the least at one k-point, among the states within 0.1 eV of the edge.", "Coordinates of k are in the reciprocal axes of the conventional cell.", "The remaining notes are on the crystal's structure and ground state.", "The gap in r²SCAN is typically 20 to 30% too narrow, by our tests."], "caution": "The crystal's structure or ground state is in some doubt; see the notes after the results.", "values": {"electron_mass_mₑ": 0.42, "electron_masses_by_direction_mₑ": {"in the ab plane": 0.41, "along c": 0.43}, "electron_density_of_states_mass_mₑ": 0.41, "effective_density_of_conduction_states_at_300_K_per_cm3": 6.6e+18, "conduction_bottom_at": "Γ", "distance_to_the_next_conduction_band_eV": 1.38, "hole_mass_mₑ": 1.9, "hole_masses_by_direction_mₑ": {"in the ab plane": 2.0, "along c": 1.7}, "hole_density_of_states_mass_mₑ": 4.2, "effective_density_of_valence_states_at_300_K_per_cm3": 2.2e+20, "valence_top_at": "zone-boundary point k = (0, 0.5, 1)", "distance_to_the_next_valence_band_eV": 0.13}, "structure": {"cell": {"a": 6.147, "c": 29.805}, "sites": [["Cs", "6c", 0, 0, 0.1285], ["Cs", "6c", 0, 0, 0.2838], ["Na", "6c", 0, 0, 0.4042], ["Al", "3a", 0, 0, 0], ["Al", "3b", 0, 0, 0.5], ["H", "18h", 0.1342, 0.8658, 0.4649], ["H", "18h", 0.1383, 0.8617, 0.034]], "relaxed_in": "r²SCAN", "starting_structure": "a guess, made by putting other elements into another crystal's structure, and relaxing or resizing it with learned potentials"}, "ground_state": {"method": "r²SCAN", "program": "dft", "energy_above_hull_meV_per_atom": 0, "magnetic_order": "none"}, "notes_on_the_results": {"notes": ["The remaining notes are on the crystal's structure and ground state.", "Learned potentials relaxed some other structures of this formula and put them higher, and DFT didn't calculate them, so one may still be lower."]}, "run_times": {"this_property": ["r²SCAN single point with band energies (20 atoms, 32 k-points, bands at 28 k-points): 15 s on 4 vCPUs (Intel Xeon).", "r²SCAN single point with band energies, 4 runs (20 atoms, 32 k-points): from 9 s (bands at 180 k-points) to 28 s (bands at 320 k-points) on 16 vCPUs (Intel Xeon), summing to 63 s.", "BoltzTraP2, band interpolation and Boltzmann transport (20 atoms, 4 bands, 298 irreducible k-points): 3 s on 4 vCPUs (AMD EPYC).", "Together these used 18 vCPU-minutes."]}}